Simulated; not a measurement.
{"material": "amorphous As₂₉Si₁₈S₅₃", "family": "chalcogenide glasses", "design": {"Ge": 0, "As": 29, "Sb": 0, "Si": 18, "Ga": 0, "chalcogens": {"S": 100}}, "nominal_atomic_percent": {"As": 29, "Si": 18, "S": 53.0}, "method": "One small cell of this glass, which a learned potential quenched from the melt. r²SCAN-D3 in the DFT code relaxed the atoms without spin, in a cell whose volume the potential had set, and HSE06 was run on the result. A gap lies between a cell's highest filled and lowest empty levels at Γ. The gap without tail states leaves about four orbitals per hundred atoms out of each band. The formation energy is from the elements' crystals, with no correction. The quench is many orders of magnitude faster than any real melt's, and the glass has no hydrogen or pores, so a deposited film may be denser or lighter. This composition may crystallise or unmix when it is really melted. In tests r²SCAN-D3 lowered the potential's resting cells by 20 to 75 meV/atom, so the potential's structures are approximate.", "check_against_measurements": "None of these values has been checked against measurements.", "atoms_in_the_cell": {"As": 24, "S": 44, "Si": 15}, "shows_crystalline_order": false, "formation_energy_ev_per_atom": -0.338, "r2scan_gap_ev": 0.469, "r2scan_gap_without_tail_states_ev": 2.351, "hse06_gap_ev": 0.657, "hse06_gap_without_tail_states_ev": 2.869, "relaxation": {"converged": true, "steps": 26, "energy_change_ev": -1.345, "largest_force_left_ev_per_angstrom": 0.027}, "structure_from_the_learned_potential": {"cubic_cell_side_angstrom": 13.508, "positions_angstrom": {"As": [[12.612, 3.892, 7.381], [10.152, 12.063, 8.754], [8.158, 3.757, 13.367], [10.761, 11.795, 4.012], [3.297, 3.745, 4.626], [13.475, 2.313, 5.673], [12.624, 0.74, 12.633], [8.901, 0.704, 9.049], [6.692, 9.849, 4.611], [9.958, 2.519, 3.117], [10.378, 4.951, 3.023], [3.579, 8.369, 7.885], [2.249, 2.545, 6.592], [9.576, 1.934, 0.741], [12.166, 1.602, 10.347], [5.388, 3.904, 10.629], [0.045, 3.653, 3.596], [12.07, 5.79, 5.829], [12.276, 1.805, 2.532], [1.504, 6.783, 4.557], [1.079, 2.24, 10.368], [11.853, 2.802, 0.288], [2.992, 8.919, 4.381], [12.434, 12.743, 9.595]], "S": [[0.692, 4.423, 10.941], [8.459, 5.562, 4.074], [10.265, 0.033, 5.379], [1.282, 1.306, 12.425], [5.337, 7.398, 6.8], [11.101, 10.064, 11.418], [2.784, 9.88, 6.401], [8.631, 9.483, 3.456], [9.064, 8.529, 0.1], [0.258, 7.194, 6.394], [3.775, 4.529, 9.151], [7.499, 4.927, 7.677], [6.531, 13.502, 13.123], [13.339, 7.254, 3.055], [6.781, 13.475, 9.52], [8.074, 8.105, 9.176], [5.133, 2.471, 4.308], [2.064, 2.858, 2.957], [13.177, 13.18, 7.486], [1.438, 10.268, 3.481], [1.02, 9.965, 11.77], [12.571, 9.996, 1.142], [2.742, 0.395, 6.104], [5.005, 9.741, 9.0], [9.608, 5.136, 10.078], [7.675, 10.087, 6.63], [2.37, 8.155, 0.884], [6.23, 13.273, 6.011], [6.27, 5.964, 11.006], [6.346, 7.295, 1.848], [3.914, 3.989, 12.367], [10.475, 3.107, 7.244], [13.024, 7.211, 12.525], [4.405, 12.661, 3.381], [10.478, 6.69, 7.127], [7.852, 10.81, 11.246], [7.772, 13.205, 2.892], [2.931, 7.172, 11.123], [9.636, 11.907, 0.569], [11.629, 10.573, 5.679], [9.401, 5.511, 0.843], [6.629, 3.887, 1.516], [9.342, 0.688, 11.304], [6.294, 10.516, 1.086]], "Si": [[12.684, 9.338, 12.624], [6.354, 12.217, 4.157], [0.689, 8.902, 2.046], [7.559, 12.237, 1.019], [7.667, 8.97, 1.626], [9.623, 4.9, 7.956], [4.523, 0.56, 4.993], [2.726, 5.034, 10.95], [7.728, 6.017, 9.505], [11.344, 12.378, 6.761], [1.5, 7.991, 12.448], [7.63, 12.94, 11.376], [7.645, 5.632, 2.142], [9.389, 10.378, 12.644], [6.532, 8.786, 7.875]]}}, "structure_relaxed_by_dft": {"cubic_cell_side_angstrom": 13.508, "positions_angstrom": {"As": [[12.652, 3.673, 7.537], [10.298, 11.719, 8.491], [7.92, 3.522, 13.385], [10.768, 12.835, 3.697], [3.137, 4.026, 4.661], [0.088, 2.175, 5.806], [12.379, 0.301, 12.757], [8.896, 0.29, 8.911], [6.359, 10.223, 4.646], [9.909, 2.8, 3.144], [10.875, 4.97, 2.773], [3.49, 8.043, 7.662], [2.173, 3.038, 6.777], [9.523, 1.846, 0.852], [12.259, 1.186, 10.428], [5.617, 3.974, 10.849], [0.059, 3.637, 3.744], [12.251, 5.41, 5.789], [12.1, 1.691, 2.745], [1.252, 6.702, 4.036], [1.228, 1.506, 10.718], [11.845, 2.438, 0.382], [3.061, 8.633, 4.276], [12.479, 12.373, 9.563]], "S": [[0.795, 3.723, 11.196], [9.077, 6.156, 3.515], [10.322, 0.496, 5.564], [1.139, 0.52, 12.737], [5.398, 7.359, 6.566], [10.99, 10.087, 11.52], [2.68, 9.653, 6.244], [8.406, 9.761, 3.721], [9.27, 8.6, 0.603], [0.494, 6.842, 6.152], [3.876, 4.066, 9.34], [7.567, 4.928, 7.738], [6.414, 13.438, 12.991], [13.089, 7.799, 2.984], [6.784, 13.014, 9.429], [8.082, 8.232, 8.838], [5.129, 3.034, 4.743], [2.067, 2.806, 3.078], [13.351, 12.992, 7.539], [2.028, 10.256, 3.104], [0.903, 9.592, 11.325], [12.98, 10.394, 0.876], [3.331, 1.116, 7.056], [4.704, 9.354, 9.065], [9.677, 5.555, 10.104], [7.106, 10.537, 6.736], [2.295, 7.964, 0.623], [6.61, 0.32, 5.973], [6.186, 6.198, 10.866], [6.346, 7.318, 1.912], [4.131, 4.051, 12.571], [10.443, 3.111, 7.485], [12.714, 7.206, 12.736], [4.155, 13.134, 3.942], [10.694, 6.581, 6.958], [7.765, 10.556, 11.448], [7.489, 13.489, 2.774], [2.39, 6.689, 10.815], [9.464, 12.002, 0.59], [11.986, 11.341, 4.875], [8.899, 5.535, 0.011], [6.82, 3.884, 1.838], [9.355, 0.366, 11.159], [6.198, 10.508, 1.182]], "Si": [[12.687, 9.343, 12.547], [6.201, 12.617, 4.257], [0.84, 9.037, 1.828], [7.378, 12.286, 1.025], [7.606, 9.042, 1.898], [9.694, 5.009, 8.021], [4.685, 1.077, 5.438], [2.722, 4.569, 11.053], [7.744, 6.208, 9.452], [11.499, 12.525, 6.595], [1.245, 7.695, 12.282], [7.584, 12.694, 11.358], [7.84, 5.76, 1.859], [9.336, 10.296, 12.85], [6.329, 8.83, 7.788]]}}, "run_times": ["a learned potential's quench at 0.5 K/ps in LAMMPS, 4 melts to a run, 4 runs (400 atoms): 4,382 to 4,534 s each on 4 vCPUs (Intel Xeon).", "a learned potential's quench of 6 small cells in LAMMPS (83 atoms): 241 s on 4 vCPUs (AMD EPYC).", "r²SCAN-D3 relaxation, 6 runs (81 to 83 atoms): 46 to 438 s each on 16 vCPUs (AMD EPYC, Intel Xeon).", "r²SCAN-D3 single point, 6 runs (81 to 83 atoms): 8 to 34 s each on 16 vCPUs (AMD EPYC, Intel Xeon).", "HSE06 single point, 6 runs (81 to 83 atoms): 20 to 35 s each on 16 vCPUs (AMD EPYC)."]}